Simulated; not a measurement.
{"formula": "SiAsSe", "space_group": "Pnna", "property": "Bader charges", "method": {"name": "r²SCAN+rVV10, with Bader's analysis of the density", "program": "our DFT code", "known_error": "In our tests on over 100 crystals, our DFT code's and VASP's mean charges of an element differed by 0.01 e in the median, and by about 0.3 e at most, in perchlorates, where our DFT code's match a calculation with all the electrons."}, "notes": ["A Bader charge is not an oxidation state: in a salt it's usually smaller, and in an alloy it also counts how the atoms share the space.", "Our own script averages the atoms' charges, and gives any maximum of the density on a bond between two like atoms of a non-metal or metalloid to those atoms.", "The remaining notes are on the crystal's structure and ground state.", "The gap in r²SCAN+rVV10 is typically 20 to 30% too narrow, by our tests."], "values": {"mean_charges_e": {"Si": 1.55, "As": -0.44, "Se": -1.11}, "mean_basin_volumes_Å3": {"Si": 11.8, "As": 27.8, "Se": 34.1}}, "structure": {"cell": {"a": 4.948, "b": 9.898, "c": 12.035}, "sites": [["Si", "4c", 0.25, 0, 0.2348], ["Si", "4d", 0.702, 0.25, 0.25], ["As", "8e", 0.0729, 0.5889, 0.8642], ["Se", "8e", 0.0638, 0.6531, 0.3846]], "relaxed_in": "r²SCAN+rVV10", "starting_structure": "a guess, made by putting other elements into another crystal's structure, and relaxing or resizing it with learned potentials"}, "ground_state": {"method": "r²SCAN+rVV10", "program": "our DFT code", "energy_above_hull_meV_per_atom": 0, "magnetic_order": "none"}, "run_times": {"this_property": ["Our DFT code, r²SCAN+rVV10 single point with Bader charges (24 atoms, 72 k-points): 29 s on 16 vCPUs (AMD EPYC)."]}}